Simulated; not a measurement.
{"formula": "Ba3LaYS6", "space_group": "R-3c", "property": "orbital make-up of the electronic states", "method": {"name": "r²SCAN+rVV10, with Löwdin's projections of the states", "program": "our DFT code", "known_error": "In our tests on 61 crystals, our DFT code and VASP agreed within 0.05 eV on a centre and 1 point on a share nine times in ten, but another choice of orbitals often changes a share by 10 to 60% of itself, and typically moves a centre by 0.1 eV, or by 0.3 for an early metal's d and 0.7 for a metal's p."}, "notes": ["Our DFT code projects the states on free atoms' orbitals, made orthogonal by Löwdin's method, and our own script averages over energy, so counts and shares are approximate.", "A shell's centre is the mean energy of the middle 80% of its filled states, over all its element's atoms, and its marks are the means around their 10% and 90% points. Its count includes its share of the bonds, so a formally empty shell has one too.", "Energies are from the valence-band top, and states are counted down to −12 eV, or −17 for Ba 5p, La 5d, Y 4d and S 3p. A shell may have gaps between its marks, so its centre is a mean and needn't be a level. Weight in a distant band can pull a mark far out, and the centre too.", "The shares of the highest filled and the lowest empty state are means over any states that are degenerate with them. Those within 0.3 eV can differ, since a flatter band nearby can outweigh that state.", "The rest of the states lies in shells that aren't named, such as most elements' outer s, or in no orbital, as between the atoms. Most metals' empty p shells aren't projected on, so their neighbours' counts and shares take in part of that weight.", "The empty d shell of Ba is projected on for the shares, and not for the counts.", "The d shells of Ba, La and Y are wide enough to take in part of the neighbours' states, so their weight in the filled states can be too high.", "The f shell of La is empty in the free atom, so its count is mixed in from other states, and its weight in the filled states depends much on the projection.", "These states are calculated without spin–orbit coupling, which would split Ba 5p.", "The remaining notes are on the crystal's structure and ground state.", "The gap in r²SCAN+rVV10 is typically 20 to 30% too narrow, by our tests."], "structure": {"cell": {"a": 12.216, "c": 14.467}, "sites": [["Ba", "18e", 0.3756, 0, 0.25], ["La", "6a", 0, 0, 0.25], ["Y", "6b", 0, 0, 0], ["S", "36f", 0.0242, 0.1864, 0.3855]], "relaxed_in": "r²SCAN+rVV10", "starting_structure": "a guess, made by putting other elements into another crystal's structure, and relaxing or resizing it with learned potentials"}, "values": {"filled_shells": {"Ba 5p": {"electrons_per_atom": 6.0, "centre_eV": -11.8, "lower_mark_eV": -12.4, "upper_mark_eV": -10.6}, "La 5d": {"electrons_per_atom": 1.8, "centre_eV": null, "lower_mark_eV": null, "upper_mark_eV": -0.7}, "La 4f": {"electrons_per_atom": 0.2, "centre_eV": -0.9, "lower_mark_eV": -3.9, "upper_mark_eV": -0.2}, "Y 4d": {"electrons_per_atom": 1.9, "centre_eV": null, "lower_mark_eV": null, "upper_mark_eV": -1.0}, "S 3p": {"electrons_per_atom": 5.1, "centre_eV": -1.28, "lower_mark_eV": -2.3, "upper_mark_eV": -0.3}}, "shares_within_0.3_eV_of_the_valence_band_top_percent": {"S 3p": 90, "Ba 5d": 4, "La 5d": 1, "La 4f": 1, "Y 4d": 1, "the rest": 3}, "shares_within_0.3_eV_of_the_conduction_band_bottom_percent": {"La 5d": 35, "Y 4d": 26, "Ba 5d": 19, "S 3p": 8, "La 4f": 2, "the rest": 10}, "shares_of_the_highest_filled_state_percent": {"S 3p": 92, "La 5d": 3, "La 4f": 1, "Ba 5d": 1, "the rest": 2}, "shares_of_the_lowest_empty_state_percent": {"La 5d": 36, "Y 4d": 27, "Ba 5d": 19, "S 3p": 6, "the rest": 11}}, "ground_state": {"method": "r²SCAN+rVV10", "program": "our DFT code", "energy_above_hull_meV_per_atom": 0, "magnetic_order": "none"}, "notes_on_the_results": {"notes": ["Part of La 5d lies far down, among the s bands, which pull its lower mark down to −10.9 eV, and can pull its centre too, which comes out at −2.71 eV, so neither is given as a value.", "Part of Y 4d lies far down, among the s bands, which pull its lower mark down to −11.2 eV, and can pull its centre too, which comes out at −3.08 eV, so neither is given as a value.", "The highest energy at which Ba 5p holds most of the states is −11.65 eV, and the next band begins 0.15 eV above that."]}, "run_times": {"this_property": ["Our DFT code, r²SCAN+rVV10 single point with density of states, 2 runs (22 atoms, 3×3×3 k-mesh, 7×7×7 k-mesh for the density of states): 34 to 40 s each on 16 vCPUs (AMD EPYC).", "Of these, the runs added for the analysis of the shells (methods run: r²SCAN+rVV10) used 9.1 vCPU-minutes.", "Of these, the runs added for the analysis of the band edges (methods run: r²SCAN+rVV10) used 11 vCPU-minutes.", "A calculation may also rest on runs that weren't added for it."]}}